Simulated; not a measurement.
{"series": "Reactions of IrCp in the gas: oxidative addition", "what_changes": "the other molecule", "about": "These values are gathered from the members' own records, and the series may have further members that aren't given here. A pair of members is compared in the methods that have both. The methods disagree on it if two put it in opposite orders, each by more than any stated margin, and it's otherwise too close to tell if one is within that margin. Signs are counted likewise. A percentage is null where the mean size is within the margin. Agreement between methods doesn't show that they're right.", "quantities": [{"quantity": "the reaction's enthalpy at 298 K, in kJ/mol", "methods_and_checks": ["Single points in def2-TZVPD in PySCF, on ωB97X-D3(BJ) structures (or in a few cases ωB97X-V's) that the learned potential OrbMol-v2 proposed, with harmonic thermal terms. Each is one reaction of free molecules in the gas, which was listed by rule, and the pair may react faster in another way. Against measurements on small molecules, ωB97M-V missed three of our five marks. Its reaction enthalpies are off by 7 kJ/mol on average (8%) in 27 cases with no transition metal, which passed, and by 20 (24%) in 14 with one, which missed. Its 16 rates of abstraction are off threefold on average, which passed. Its 12 other rates are off twentyfold, and their changes between like cases by 106%, which missed. The worst are its only two of transition metals: Ti(NMe2)4 with NH3 is ten million times too slow, for no known reason, and Fe(CO)4 with H2, which changes spin, 20,000 times too fast. Its 20 activation energies are off by 7 kJ/mol (42%), which missed. In that order CCSD(T), which lacks that Ti case, is off by 6%, 16%, elevenfold, eightfold and 21%. Four more cases have no calculated rate. Nearly all the rates are of silanes and germanes, and none is of Mo, W, Ru, Rh or Ir, nor of an exchange between centres, a silylation, an addition to an oxo or a transfer of O."], "members": [{"member": "IrCp + CH3CH2I → Ir(C2H5)CpI (Cp is cyclopentadienyl, C5H5) (IrCp as a triplet)", "note": "Its own record has doubts.", "ωB97M-V": -382.6, "PW6B95-D3(BJ)": -384.4, "PBE0-D3(BJ)": -389.2, "r²SCAN-D4": -386.5}, {"member": "IrCp + CH3OH → IrH(CH3O)Cp (Cp is cyclopentadienyl, C5H5) (IrCp as a triplet)", "note": "Its own record has doubts.", "ωB97M-V": -265.9, "PW6B95-D3(BJ)": -269.6, "PBE0-D3(BJ)": -271.5, "r²SCAN-D4": -291.3}, {"member": "IrCp + CH4 → IrH(CH3)Cp (Cp is cyclopentadienyl, C5H5) (IrCp as a triplet)", "note": "Its own record has doubts.", "ωB97M-V": -206.1, "PW6B95-D3(BJ)": -203.8, "PBE0-D3(BJ)": -211.3, "r²SCAN-D4": -215.4}, {"member": "IrCp + H2 → IrH2Cp (Cp is cyclopentadienyl, C5H5) (IrCp as a triplet)", "note": "Its own record has doubts.", "ωB97M-V": -256.9, "PW6B95-D3(BJ)": -252.0, "PBE0-D3(BJ)": -258.8, "r²SCAN-D4": -258.4}, {"member": "IrCp + H2O → IrHCp(OH) (Cp is cyclopentadienyl, C5H5) (IrCp as a triplet)", "note": "Its own record has doubts.", "ωB97M-V": -264.3, "PW6B95-D3(BJ)": -267.0, "PBE0-D3(BJ)": -267.7, "r²SCAN-D4": -284.3}, {"member": "IrCp + HCl → IrHCpCl (Cp is cyclopentadienyl, C5H5) (IrCp as a triplet)", "note": "Its own record has doubts.", "ωB97M-V": -335.3, "PW6B95-D3(BJ)": -340.8, "PBE0-D3(BJ)": -343.0, "r²SCAN-D4": -351.5}, {"member": "IrCp + HI → IrHCpI (Cp is cyclopentadienyl, C5H5) (IrCp as a triplet)", "note": "Its own record has doubts.", "ωB97M-V": -368.2, "PW6B95-D3(BJ)": -376.6, "PBE0-D3(BJ)": -380.4, "r²SCAN-D4": -384.2}, {"member": "IrCp + N2H4 → Ir(NH2)2Cp (Cp is cyclopentadienyl, C5H5) (IrCp as a triplet)", "note": "Its own record has doubts.", "ωB97M-V": -417.5, "PW6B95-D3(BJ)": -426.7, "PBE0-D3(BJ)": -428.1, "r²SCAN-D4": -451.5}, {"member": "IrCp + NH3 → IrH(NH2)Cp (Cp is cyclopentadienyl, C5H5) (IrCp as a triplet)", "note": "Its own record has doubts.", "ωB97M-V": -289.9, "PW6B95-D3(BJ)": -292.4, "PBE0-D3(BJ)": -296.8, "r²SCAN-D4": -307.0}, {"member": "IrCp + Si2H6 → Ir(SiH3)2Cp (Cp is cyclopentadienyl, C5H5) (IrCp as a triplet)", "note": "Its own record has doubts.", "ωB97M-V": -346.9, "PW6B95-D3(BJ)": -344.7, "PBE0-D3(BJ)": -348.0, "r²SCAN-D4": -350.9}, {"member": "IrCp + SiH2Cl2 → Ir(SiH2Cl)CpCl (Cp is cyclopentadienyl, C5H5) (IrCp as a triplet)", "note": "Its own record has doubts.", "ωB97M-V": -304.6, "PW6B95-D3(BJ)": -313.6, "PBE0-D3(BJ)": -319.0, "r²SCAN-D4": -321.6}, {"member": "IrCp + SiH2Cl2 → IrH(SiHCl2)Cp (Cp is cyclopentadienyl, C5H5) (IrCp as a triplet)", "note": "Its own record has doubts.", "ωB97M-V": -354.9, "PW6B95-D3(BJ)": -356.1, "PBE0-D3(BJ)": -362.0, "r²SCAN-D4": -362.3}, {"member": "IrCp + SiH4 → IrH(SiH3)Cp (Cp is cyclopentadienyl, C5H5) (IrCp as a triplet)", "note": "Its own record has doubts.", "ωB97M-V": -294.1, "PW6B95-D3(BJ)": -294.0, "PBE0-D3(BJ)": -302.4, "r²SCAN-D4": -303.8}], "agreement": {"margin": 4.0, "all methods": {"on_each_member's_sign": {"agree": 13, "disagree": 0}, "on_each_pair's_order": {"agree": 74, "disagree": 0, "too_close_to_tell": 4}}, "PW6B95-D3(BJ) against ωB97M-V": {"on_each_member's_sign": {"agree": 13, "disagree": 0}, "on_each_pair's_order": {"agree": 75, "disagree": 0, "too_close_to_tell": 3}, "mean_difference": -2.65, "mean_absolute_difference_as_percent_of_the_mean_size": 1.3, "mean_absolute_difference_in_changes_between_members_as_percent_of_their_mean_size": 7.5}, "PBE0-D3(BJ) against ωB97M-V": {"on_each_member's_sign": {"agree": 13, "disagree": 0}, "on_each_pair's_order": {"agree": 77, "disagree": 0, "too_close_to_tell": 1}, "mean_difference": -7.0, "mean_absolute_difference_as_percent_of_the_mean_size": 2.2, "mean_absolute_difference_in_changes_between_members_as_percent_of_their_mean_size": 6.4}, "r²SCAN-D4 against ωB97M-V": {"on_each_member's_sign": {"agree": 13, "disagree": 0}, "on_each_pair's_order": {"agree": 74, "disagree": 0, "too_close_to_tell": 4}, "mean_difference": -14.0, "mean_absolute_difference_as_percent_of_the_mean_size": 4.4, "mean_absolute_difference_in_changes_between_members_as_percent_of_their_mean_size": 15.3}}}, {"quantity": "the enthalpy of the fastest path's highest saddle over the free reactants at 298 K, in kJ/mol", "methods_and_checks": ["Single points in def2-TZVPD in PySCF, on ωB97X-D3(BJ) structures (or in a few cases ωB97X-V's) that the learned potential OrbMol-v2 proposed, with harmonic thermal terms. Each is one reaction of free molecules in the gas, which was listed by rule, and the pair may react faster in another way. Against measurements on small molecules, ωB97M-V missed three of our five marks. Its reaction enthalpies are off by 7 kJ/mol on average (8%) in 27 cases with no transition metal, which passed, and by 20 (24%) in 14 with one, which missed. Its 16 rates of abstraction are off threefold on average, which passed. Its 12 other rates are off twentyfold, and their changes between like cases by 106%, which missed. The worst are its only two of transition metals: Ti(NMe2)4 with NH3 is ten million times too slow, for no known reason, and Fe(CO)4 with H2, which changes spin, 20,000 times too fast. Its 20 activation energies are off by 7 kJ/mol (42%), which missed. In that order CCSD(T), which lacks that Ti case, is off by 6%, 16%, elevenfold, eightfold and 21%. Four more cases have no calculated rate. Nearly all the rates are of silanes and germanes, and none is of Mo, W, Ru, Rh or Ir, nor of an exchange between centres, a silylation, an addition to an oxo or a transfer of O."], "members": [{"member": "IrCp + CH3OH → IrH(CH3O)Cp (Cp is cyclopentadienyl, C5H5) (IrCp as a triplet)", "note": "Its own record has doubts.", "ωB97M-V": -60.4, "PW6B95-D3(BJ)": -67.2, "PBE0-D3(BJ)": -70.2, "r²SCAN-D4": -86.6}, {"member": "IrCp + H2O → IrHCp(OH) (Cp is cyclopentadienyl, C5H5) (IrCp as a triplet)", "note": "Its own record has doubts.", "ωB97M-V": -51.1, "PW6B95-D3(BJ)": -58.7, "PBE0-D3(BJ)": -61.4, "r²SCAN-D4": -76.0}, {"member": "IrCp + NH3 → IrH(NH2)Cp (Cp is cyclopentadienyl, C5H5) (IrCp as a triplet)", "note": "Its own record has doubts.", "ωB97M-V": -69.5, "PW6B95-D3(BJ)": -72.8, "PBE0-D3(BJ)": -83.3, "r²SCAN-D4": -96.1}], "agreement": {"margin": 4.0, "all methods": {"on_each_member's_sign": {"agree": 3, "disagree": 0}, "on_each_pair's_order": {"agree": 3, "disagree": 0}}, "PW6B95-D3(BJ) against ωB97M-V": {"on_each_member's_sign": {"agree": 3, "disagree": 0}, "on_each_pair's_order": {"agree": 3, "disagree": 0}, "mean_difference": -5.9, "mean_absolute_difference_as_percent_of_the_mean_size": 9.8, "mean_absolute_difference_in_changes_between_members_as_percent_of_their_mean_size": 23.4}, "PBE0-D3(BJ) against ωB97M-V": {"on_each_member's_sign": {"agree": 3, "disagree": 0}, "on_each_pair's_order": {"agree": 3, "disagree": 0}, "mean_difference": -11.3, "mean_absolute_difference_as_percent_of_the_mean_size": 18.7, "mean_absolute_difference_in_changes_between_members_as_percent_of_their_mean_size": 21.7}, "r²SCAN-D4 against ωB97M-V": {"on_each_member's_sign": {"agree": 3, "disagree": 0}, "on_each_pair's_order": {"agree": 3, "disagree": 0}, "mean_difference": -25.9, "mean_absolute_difference_as_percent_of_the_mean_size": 42.9, "mean_absolute_difference_in_changes_between_members_as_percent_of_their_mean_size": 9.2}}}]}